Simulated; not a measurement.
{"series": "Pairs of Ge on a site of Al with a defect between the sites in α-Al2O3, at the charge -1", "what_changes": "the partner", "about": "These values are gathered from the members' own records, and the series may have further members that aren't given here. A pair of members is compared in the methods that have both. The methods disagree on it if two put it in opposite orders, each by more than any stated margin, and it's otherwise too close to tell if one is within that margin. Signs are counted likewise. A percentage is null where the mean size is within the margin. Agreement between methods doesn't show that they're right.", "quantities": [{"quantity": "the relaxation volume with the Fermi level tied to the valence band's edge, in Å³", "methods_and_checks": ["Plane-wave PAW DFT, from supercells' stresses, with each method on its own lattice. Against measurements, and as a share of their mean size, HSE06 missed the volumes of 12 dopants in Si, Ge, GaAs and diamond by 20% on average, the pressure shifts of 16 levels in Si, Ge, GaAs and InP by 19%, and the traceless dipoles of 6 defects in Si and diamond by 26%, with every clear sign right. Most of those levels' shifts are largely the band's own. No other host was checked, and so no oxide or nitride."], "members": [{"member": "an interstitial H", "HSE06": 12.3, "DD-r²SCAN": 12.1, "r²SCAN": 12.4}, {"member": "an interstitial O", "HSE06": 10.3, "DD-r²SCAN": 10.0, "r²SCAN": 10.7}], "agreement": {"margin": 0.7, "all methods": {"on_each_member's_sign": {"agree": 2, "disagree": 0}, "on_each_pair's_order": {"agree": 1, "disagree": 0}}, "DD-r²SCAN against HSE06": {"on_each_member's_sign": {"agree": 2, "disagree": 0}, "on_each_pair's_order": {"agree": 1, "disagree": 0}, "mean_difference": -0.25, "mean_absolute_difference_as_percent_of_the_mean_size": 2.2, "mean_absolute_difference_in_changes_between_members_as_percent_of_their_mean_size": 5.0}, "r²SCAN against HSE06": {"on_each_member's_sign": {"agree": 2, "disagree": 0}, "on_each_pair's_order": {"agree": 1, "disagree": 0}, "mean_difference": 0.25, "mean_absolute_difference_as_percent_of_the_mean_size": 2.2, "mean_absolute_difference_in_changes_between_members_as_percent_of_their_mean_size": 15.0}}}]}